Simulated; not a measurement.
{"property": "nucleation of a metal on a surface: a small cluster, flat against heaped", "metal": "Re", "atoms": 2, "substrate": "bare TiC(100)", "series": ["Re clusters on bare TiC(100), by the number of atoms", "Clusters of 2 atoms on bare TiC(100), by the metal", "Clusters of 2 Re atoms, by the substrate"], "slab": "The slab was cut from the bulk crystal, with 4 atomic layers. The lowest 2 are held at the bulk's places. Its cell has 104 atoms. ", "method": "Plane-wave PAW DFT, with a dipole correction, a 3×3 k-mesh and 0.15 eV of Gaussian smearing, from which the energies are extrapolated to none. r²SCAN+rVV10 (cutoff 450 eV) chose the structures. RPBE (420 eV) and PBEsol (420 eV) relaxed those again wherever they give a value, with no wider search. All are on r²SCAN+rVV10's lattice. In the DFT code each final energy had a search for lower electronic states with collinear spins, which doesn't try every magnetic order. There is no spin–orbit, zero-point or thermal term, and no vibrations were calculated. The free atom is in each method's lowest state, which needn't be the real atom's.", "search": "The learned potentials PET-MAD-S v1.6.0 and PET-OMat-S v1.0.0 (with D3) and a third one relaxed 350 random, grown and altered starts, and any that split or came within 4.3 Å of its periodic image was dropped. r²SCAN+rVV10 at 450 eV on a 2×2 k-mesh shifted off Γ began to relax 9 of their low structures, and went on with 4, of which 2 had the full settings. A potential also chose some of the relaxations' steps, but every structure here ends on DFT's own forces (at most 0.06 eV/Å, or 0.08 in the other relaxed methods).", "definitions": "A cluster is heaped if an atom sits on top of others, or stands over 1.2 Å above one and clearly further from the slab, so an upright one counts. Any other is called flat, and can be tilted, puckered or even three-dimensional. Either may be a saddle. One under which a bond of the slab has parted counts apart, as reacted. Reactions, alloying and defects weren't searched for. But for their difference, the energies are of the lower of flat and heaped, and a positive binding is a gain.", "known_errors": "This method missed our own marks against measurements. In r²SCAN+rVV10, dimers' binding on metals had a median error of 47% (0.09 eV; always guessing the measured median gives 34%), too strong in 6 of 14, with the right sign in 10 of 11 changes over 0.1 eV. Lone atoms' binding, nearly all on metals, had a median error of 26% (0.53 eV; always guessing the measured median gives 15%), too strong in 21 of 26, with the right sign in 48 of 62 changes over 0.1 eV. Whether the flat cluster of six is the lower gave the observed wetting in 50 of 59 pairs, and wrongly said 'wets' in 9 and 'does not wet' in 0, while guessing that metals alone are wetted gets 50. No nitride, silica or passivated face was among these. A search of twice the effort from another seed, on 25 random pairs of this sort, ended over 0.1 eV lower for 8 of 129 structures and as much higher for 1 (by at most 1.2 eV, or 11% of that one's binding against free atoms). It found 6 forms that the first hadn't, and missed 3. With a denser mesh (and a metal one layer thicker) or a wider sheet, the binding per atom of 12 clusters of four against free atoms moved by at most 0.09 eV (2%). Heaped less flat moved by at most 0.11 eV (10% of its mean size), but for one case whose new search missed the lowest heap, by 2.0 eV.", "energies_eV": {"binding per atom, against lone adatoms": {"r²SCAN+rVV10": 0.32, "RPBE": 0.39, "PBEsol": 0.34}, "binding of the last atom, against a lone adatom": {"r²SCAN+rVV10": 0.63, "RPBE": 0.78, "PBEsol": 0.69}, "energy per atom over the bulk metal": {"r²SCAN+rVV10": 3.01, "RPBE": 2.67, "PBEsol": 2.93}, "binding per atom, against free atoms": {"r²SCAN+rVV10": 4.95, "RPBE": 4.37, "PBEsol": 5.86}}, "agreement_on_the_sign": {"binding per atom, against lone adatoms": "all 3 methods agree"}, "forms_not_found": {"heaped": "The potentials' search gave no heaped structure, so DFT tried none."}, "structures_in_r²SCAN+rVV10": {"surface_cell_ang": [[11.02, 0.0], [0.0, 11.02]], "flat": {"shape": "a line", "raised_atoms": 0, "distances_between_neighbours_ang": [2.45], "each_atom's_nearest_in_the_slab_ang": ["C 1.96, C 1.97", "C 1.96, C 1.97"], "heights_over_the_clean_slab's_highest_atom_but_H_ang": [1.68, 1.68], "largest_move_of_a_slab_atom_but_H_ang": 0.44, "bader_charge_e": 0.85, "atoms'_Hirshfeld_moments_muB": [0.4, 0.4], "moment_of_the_cell_muB": 0.9, "work_function_eV": 4.13, "binding_within_the_cluster_lifted_off_and_frozen_eV": 2.12, "binding_of_that_frozen_cluster_to_the_slab_eV": 7.77, "distance_to_its_periodic_image_ang": 9.1, "atoms_from_its_middle_ang": ["Re -0.68 -1.02 0.00", "Re 0.68 1.02 0.00"], "nearest_slab_atoms_ang": ["C -0.32 2.15 -1.25", "C 0.32 -2.15 -1.25", "C 2.11 0.53 -1.26", "C -2.11 -0.53 -1.26", "Ti 0.00 0.00 -1.96", "Ti 1.80 2.70 -1.81", "Ti -1.80 -2.70 -1.81"]}}, "lone_adatom": {"binding_against_the_free_atom_eV": {"r²SCAN+rVV10": 4.63, "RPBE": 3.98, "PBEsol": 5.51}, "in_r²SCAN+rVV10": {"each_atom's_nearest_in_the_slab_ang": ["C 1.89, C 1.89"], "heights_over_the_clean_slab's_highest_atom_but_H_ang": [1.54], "largest_move_of_a_slab_atom_but_H_ang": 0.36, "bader_charge_e": 0.38, "atoms'_Hirshfeld_moments_muB": [0.0], "moment_of_the_cell_muB": 0.0, "work_function_eV": 3.92}}, "free_atom's_unpaired_electrons": {"r²SCAN+rVV10": 5.0, "RPBE": 5.0, "PBEsol": 5.0}, "bulk_metal_cohesive_energy_eV": {"r²SCAN+rVV10": 7.96, "RPBE": 7.04, "PBEsol": 8.79}, "clean_slab_in_r²SCAN+rVV10": {"work_function_eV": 4.5}, "run_times": ["relaxations with a learned potential, and not DFT, 5 runs (105 to 106 atoms): 1 to 16 s each on one shared H100.", "search for a cluster's structures on the learned potential PET-MAD-S v1.6.0, 2 runs (105 to 106 atoms): 138 to 569 s each on 8 vCPUs (AMD EPYC).", "search for a cluster's structures on the learned potential PET-OMat-S v1.0.0, 2 runs (105 to 106 atoms): 179 to 250 s each on 8 vCPUs (AMD EPYC, Intel Xeon).", "r²SCAN+rVV10 points of a first look at a cluster, in the DFT code, 8 runs (105 to 106 atoms): 13 to 15 s each on one H100.", "r²SCAN+rVV10 points of a first look at a cluster (first steps chosen on PET-MAD-S v1.6.0, corrected to them), in the DFT code, 2 runs (105 to 106 atoms): 22 s each on one H100.", "r²SCAN+rVV10 points of a first look at a cluster (first steps chosen on PET-OMat-S v1.0.0, corrected to them), in the DFT code, 2 runs (106 atoms): 20 to 22 s each on one H100.", "r²SCAN+rVV10 points that relax a cluster, with the search for lower states (first steps chosen on PET-OMat-S v1.0.0, corrected to them), in the DFT code (106 atoms): 39 s on one H100.", "r²SCAN+rVV10 points that relax a cluster, with the search for lower states, in the DFT code (106 atoms): 33 s on one H100.", "RPBE points that relax a cluster, with the search for lower states (first steps chosen on PET-OMat-S v1.0.0, corrected to them), in the DFT code (106 atoms): 36 s on one H100.", "PBEsol points that relax a cluster, with the search for lower states (first steps chosen on PET-OMat-S v1.0.0, corrected to them), in the DFT code (106 atoms): 34 s on one H100.", "r²SCAN+rVV10 single points of a cluster lifted off its slab, with the search for lower states, in the DFT code (2 atoms): 15 s on one H100.", "r²SCAN+rVV10 relaxation of a clean slab (104 atoms): 403 s on 16 vCPUs (AMD EPYC).", "test of whether clusters break a slab's bonds, on the learned potential PET-MAD-S v1.6.0 (108 atoms): 151 s on 4 vCPUs (Intel Xeon).", "test of whether clusters break a slab's bonds, on the learned potential PET-OMat-S v1.0.0 (108 atoms): 90 s on 4 vCPUs (Intel Xeon).", "drawing of a cluster's random starts, 14 runs (105 to 110 atoms): 3 to 5 s each on 4 vCPUs (AMD EPYC, Intel Xeon).", "r²SCAN+rVV10 points that relax a cluster, with the search for lower states (first steps chosen on PET-MAD-S v1.6.0, corrected to them), in the DFT code (105 atoms): 40 s on one H100.", "RPBE relaxation of a clean slab, 2 runs (104 atoms): 24 to 392 s each on 16 vCPUs (AMD EPYC).", "RPBE points that relax a cluster, with the search for lower states (first steps chosen on PET-MAD-S v1.6.0, corrected to them), in the DFT code (105 atoms): 32 s on one H100.", "PBEsol relaxation of a clean slab, 2 runs (104 atoms): 23 to 453 s each on 16 vCPUs (AMD EPYC).", "PBEsol points that relax a cluster, with the search for lower states (first steps chosen on PET-MAD-S v1.6.0, corrected to them), in the DFT code (105 atoms): 30 s on one H100.", "r²SCAN+rVV10 single point of a clean slab, with the search for lower states, in the DFT code (104 atoms): 398 s on 16 vCPUs (AMD EPYC).", "r²SCAN+rVV10 states of a free atom in the DFT code (1 atoms): 34 s on 8 vCPUs (AMD EPYC).", "r²SCAN+rVV10 relaxation of a bulk metal in the DFT code (2 atoms): 15 s on 8 vCPUs (AMD EPYC).", "RPBE single point of a clean slab, with the search for lower states, in the DFT code (104 atoms): 231 s on 16 vCPUs (AMD EPYC).", "RPBE states of a free atom in the DFT code (1 atoms): 10 s on 8 vCPUs (AMD EPYC).", "RPBE relaxation of a bulk metal in the DFT code (2 atoms): 8 s on 8 vCPUs (AMD EPYC).", "PBEsol single point of a clean slab, with the search for lower states, in the DFT code (104 atoms): 243 s on 16 vCPUs (AMD EPYC).", "PBEsol states of a free atom in the DFT code (1 atoms): 11 s on 8 vCPUs (AMD EPYC).", "PBEsol relaxation of a bulk metal in the DFT code (2 atoms): 9 s on 8 vCPUs (AMD EPYC)."]}